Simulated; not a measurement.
{"property": "segregation of a dopant, solute or vacancy to a planar fault", "host": "RuAl", "host_structure": "B2", "fault": "top of the slip by [0 0 1] on (1 1 0)", "guest": "W on a site of Ru", "series": ["Guests on sites of Ru at the top of the slip by [0 0 1] on (1 1 0) in B2 RuAl"], "definition": "A segregation energy is that of the cell with the guest at a site, less that with it at the reference, 9.5 Å from the fault's middle. A negative one means that the fault binds the guest. The crystal has slipped by 0.50 of the vector, where its energy is highest, so a negative one lowers the barrier to slip.", "method": "r²SCAN, with plane waves and PAW, in a fixed periodic cell of 120 sites, in which the faults lie 21 Å apart and the guest 8.4 Å from its images. The learned potential PET-MAD, which knows no charge, relaxed 15 starts, with the guest or its neighbours pushed off each site. r²SCAN relaxed every atom, from each ideal site, keeping each start's symmetry, with each atomic plane's centre held sideways. The plane waves faded out smoothly about a cutoff of 450 eV, with Gaussian smearing of 0.2 eV, and energies are taken to zero width. It was relaxed on 3×3×1 k-points, and its energy is on 9×8×3. The DFT code's search for lower electronic states ran on each final structure, on the coarser mesh, and included magnetic ones. PBEsol and RPBE repeated the main sites as single points on r²SCAN's structures, at 360 and 360 eV. The structures were scaled by 0.998 for PBEsol and 1.013 for RPBE, which brings the pure host to that functional's own volume. There is no spin–orbit coupling, and no vibration or temperature. Neighbours are listed out to 3.15 Å, or to 1.22 times the nearest one's distance if that is more.", "known_errors": "These segregation energies haven't been checked against measurements. Wider or longer cells, or denser k-meshes, moved the energies of ten substitutional solutes in nonmagnetic elemental metals by 0.005 eV (5%) on average, and at most by 0.02. Larger cells weren't tried in compounds. A search with three times the starts and no symmetry changed one of 13 cases drawn at random, none of them an interstitial, by over 0.01 eV. That was Ni in TiN, by 0.06, which can leave its site in several directions. A metal's expansion is an estimate, corrected by the finer mesh's stress and a guessed stiffness, and can differ by 0.05 Å from its relaxed structure's.", "doubts": ["Some of these results are doubtful; see the notes after them."], "segregation_energy_on_the_site_nearest_the_fault's_middle_eV": {"r2SCAN": 0.071, "PBEsol": -0.185, "RPBE": -0.085}, "agreement": "The methods disagree on the sign. They span 0.256, or 225% of their mean size.", "lowest_site_near_the_fault": {"height_ang": -5.26, "segregation_energy_eV": {"r2SCAN": -0.036, "PBEsol": -0.087, "RPBE": -0.074}}, "sites": [{"height_ang": -0.91, "segregation_energy_eV": {"r2SCAN": 0.071, "PBEsol": -0.185, "RPBE": -0.085}, "r2SCAN": {"without_the_guest": {"neighbours_ang": "1 Al at 2.441, 4 Al at 2.602, 2 Al at 2.675, 2 Ru at 2.983, 2 Ru at 3.102", "bader_charge_e": -1.7, "moment_muB": 0.39}, "neighbours_ang": "1 Al at 2.495, 4 Al at 2.699, 1 Ru at 2.764, 1 Ru at 2.770, 2 Al at 2.780, 2 Ru at 3.143", "move_off_the_site_ang": 0.06, "bader_charge_e": -0.72, "moment_muB": -0.03, "segregation_on_the_coarser_mesh_eV": 0.119}}, {"height_ang": -3.19, "segregation_energy_eV": {"r2SCAN": 0.291, "PBEsol": 0.193, "RPBE": 0.18}, "r2SCAN": {"without_the_guest": {"neighbours_ang": "2 Al at 2.470, 6 Al at 2.583, 2 Ru at 2.954, 2 Ru at 2.983, 2 Ru at 3.102", "bader_charge_e": -2.39, "moment_muB": 0.03}, "neighbours_ang": "2 Ru at 2.503, 2 Al at 2.633, 2 Al at 2.726, 4 Al at 2.742, 1 Ru at 2.922, 1 Ru at 2.932", "move_off_the_site_ang": 0.29, "bader_charge_e": -0.47, "moment_muB": -0.0, "segregation_on_the_coarser_mesh_eV": 0.271}}, {"height_ang": -5.26, "segregation_energy_eV": {"r2SCAN": -0.036, "PBEsol": -0.087, "RPBE": -0.074}, "r2SCAN": {"without_the_guest": {"neighbours_ang": "6 Al at 2.585, 2 Al at 2.595, 2 Ru at 2.954, 2 Ru at 2.983, 2 Ru at 3.007", "bader_charge_e": -2.11, "moment_muB": -0.01}, "neighbours_ang": "1 Ru at 2.561, 2 Ru at 2.658, 1 Al at 2.664, 2 Al at 2.704, 1 Al at 2.755, 1 Al at 2.786, 2 Al at 2.800, 1 Al at 2.860, 2 Ru at 3.051, 1 Ru at 3.093", "move_off_the_site_ang": 0.23, "bader_charge_e": -0.19, "moment_muB": -0.01, "segregation_on_the_coarser_mesh_eV": -0.034}}, {"height_ang": -7.4, "segregation_energy_eV": {"r2SCAN": 0.01}, "r2SCAN": {"without_the_guest": {"neighbours_ang": "4 Al at 2.580, 4 Al at 2.584, 2 Ru at 2.969, 2 Ru at 2.983, 2 Ru at 3.007", "bader_charge_e": -2.14, "moment_muB": -0.01}, "neighbours_ang": "2 Ru at 2.609, 1 Al at 2.673, 1 Al at 2.685, 2 Al at 2.743, 2 Al at 2.755, 1 Ru at 2.806, 1 Al at 2.810, 1 Al at 2.818, 1 Ru at 2.870, 2 Ru at 3.072", "move_off_the_site_ang": 0.19, "bader_charge_e": -0.25, "moment_muB": 0.0, "segregation_on_the_coarser_mesh_eV": -0.007}}, {"height_ang": -9.49, "role": "the reference", "stands_at_eV": 0.0, "r2SCAN": {"without_the_guest": {"neighbours_ang": "6 Al at 2.583, 2 Al at 2.592, 2 Ru at 2.969, 2 Ru at 2.983, 2 Ru at 2.992", "bader_charge_e": -2.1, "moment_muB": 0.01}, "neighbours_ang": "2 Ru at 2.598, 1 Al at 2.681, 1 Al at 2.686, 2 Al at 2.744, 2 Al at 2.749, 2 Al at 2.814, 1 Ru at 2.837, 1 Ru at 2.867, 2 Ru at 3.068", "move_off_the_site_ang": 0.2, "bader_charge_e": -0.24, "moment_muB": 0.0}}], "clean_fault_r2SCAN": {"energy_mJ_per_m2": 1130, "expansion_along_the_normal_ang": 0.31, "volume_for_each_site_ang3": 13.47}, "perfect_crystal_r2SCAN": {"space_group": "Pm-3m (221)", "unstrained_cell_to_which_the_indices_refer": {"a_ang": 2.983, "b_ang": 2.983, "c_ang": 2.983, "alpha": 90.0, "beta": 90.0, "gamma": 90.0}, "bulk_modulus_at_fixed_shape_and_sites_GPa": 220}, "structures_r2SCAN": {"about": "The atoms are those nearest the guest, in Å from it, with z along the fault's normal.", "cell_ang": [[0.0, 8.438, 0.0], [-8.95, 0.0, 0.0], [-1.492, 0.0, 21.407]], "at_a_height_of_-0.91_ang": ["W 0.000 0.000 0.000", "Al -0.004 0.000 2.495", "Al -1.512 -2.205 -0.373", "Al -1.512 2.205 -0.373", "Al 1.510 -2.206 -0.374", "Al 1.510 2.206 -0.374", "Ru 2.763 0.000 -0.075", "Ru -2.770 0.000 -0.070", "Al 1.483 0.000 -2.351", "Al -1.488 0.000 -2.348", "Ru -0.001 -2.109 -2.330", "Ru -0.001 2.109 -2.330", "Ru 1.501 -2.089 2.073", "Ru 1.501 2.089 2.073", "Ru -1.504 -2.090 2.074", "Ru -1.504 2.090 2.074", "Al 2.997 0.000 2.372", "Al -2.997 0.000 2.377", "Ru 0.000 4.219 -0.066", "Ru 2.987 -2.100 -2.334", "Ru 2.987 2.100 -2.334", "Ru -2.988 -2.102 -2.334", "Ru -2.988 2.102 -2.334", "Ru -0.002 0.000 -4.428", "Ru 1.512 0.000 4.385", "Ru -1.515 0.000 4.389", "Al 0.000 -2.111 4.288", "Al 0.000 2.111 4.288"], "at_the_reference": ["W 0.000 0.000 0.000", "Ru 0.008 -1.933 1.737", "Ru 0.008 1.933 1.737", "Al -1.652 0.000 2.112", "Al 1.669 0.000 2.105", "Al -1.576 -2.231 -0.260", "Al -1.576 2.231 -0.260", "Al 1.592 -2.225 -0.260", "Al 1.592 2.225 -0.260", "Al -1.504 0.000 -2.377", "Al 1.521 0.000 -2.370", "Ru -2.831 0.000 -0.192", "Ru 2.861 0.000 -0.193", "Ru 0.008 -2.065 -2.269", "Ru 0.008 2.065 -2.269", "Ru 0.010 0.000 4.038", "Ru -2.977 -2.121 1.888", "Ru -2.977 2.121 1.888", "Ru 2.995 -2.121 1.888", "Ru 2.995 2.121 1.888", "Ru 0.010 4.219 -0.190", "Ru -2.985 -2.105 -2.347", "Ru -2.985 2.105 -2.347", "Ru 3.003 -2.105 -2.347", "Ru 3.003 2.105 -2.347", "Ru 0.009 0.000 -4.424", "Al -1.483 -2.106 3.989", "Al -1.483 2.106 3.989", "Al 1.502 -2.105 3.989", "Al 1.502 2.105 3.989"]}, "notes_on_the_results": {"doubts": ["r²SCAN gave the host's atoms moments of up to 0.39 μB, though it isn't a magnet, and magnetised the fault even without a guest. It tends to overstate metals' magnetism.", "This is the straight path's top. Without a guest, a path that relaxes sideways is 9% lower in r²SCAN."]}, "run_times": ["r²SCAN relaxation of the perfect crystal, in the DFT code (2 atoms): 15 s on 8 vCPUs (AMD EPYC).", "r²SCAN single points of the perfect crystal, in the DFT code (20 atoms): 61 s on 8 vCPUs (AMD EPYC).", "r²SCAN relaxations and single points along a slip, in the DFT code (20 atoms): 681 s on 16 vCPUs (AMD EPYC).", "a search of a guest's sites and forms on the learned potential PET-MAD (120 atoms): 40 s on 16 vCPUs (Intel Xeon).", "r²SCAN runs of the wide cell without a guest, in the DFT code, 2 runs (120 atoms): 335 to 501 s each on 16 vCPUs (Intel Xeon, Intel Xeon Platinum 8375C).", "r²SCAN relaxation and single point of a guest at one site, in the DFT code, 5 runs (120 atoms): 2,140 to 5,779 s each on 32 vCPUs (AMD EPYC, AMD EPYC 9755).", "PBEsol search for the perfect crystal's volume, in the DFT code (2 atoms): 6 s on 8 vCPUs (AMD EPYC).", "PBEsol single points on r²SCAN's structures, in the DFT code, 4 runs (120 atoms): 26 to 27 s each on one H100.", "RPBE search for the perfect crystal's volume, in the DFT code (2 atoms): 9 s on 8 vCPUs (AMD EPYC).", "RPBE single points on r²SCAN's structures, in the DFT code, 2 runs (120 atoms): 28 s each on one H100.", "RPBE single points on r²SCAN's structures, in the DFT code, 2 runs (120 atoms): 468 to 580 s each on 32 vCPUs (AMD EPYC 9755)."]}